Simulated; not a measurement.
{"series": "Single impacts of an atom at 5 eV on Si(100)-(2×1), with one F on each dimer atom, along the normal, aimed at a point 0.1 Å from the highest Si atom", "what_changes": "the projectile", "about": "These values are gathered from the members' own records, and the series may have further members that aren't given here. A pair of members is compared in the methods that have both. The methods disagree on it if two put it in opposite orders, each by more than any stated margin, and it's otherwise too close to tell if one is within that margin. Signs are counted likewise. A percentage is null where the mean size is within the margin. Agreement between methods doesn't show that they're right.", "quantities": [{"quantity": "the share of its energy that the projectile takes away, in %", "methods_and_checks": ["Each value is from one trajectory of a neutral atom into a slab at rest, by Born–Oppenheimer dynamics in VASP in the functional that is named. It hasn't been checked against measurements. The periodic cells are small, which can change what leaves and the damage. Such cells were tested against much larger ones with Ar, on a learned potential. Where either cell lost an atom off its top, both lost as many in about 70%. The counts of broken bonds differed by 28% of their mean. Bonds are judged by distance."], "members": [{"member": "H", "note": "In r²SCAN: The H is reflected, and keeps 2.95 eV (58.9% of its energy). Nothing else leaves within 148 fs. No bond is left broken or new. Its own record lists a doubt.", "r²SCAN": 58.9}, {"member": "F", "note": "In r²SCAN: The F stays, and once relaxed lies 1.3 Å above the host's top, bonded to 1 Si (1.60 Å). Nothing leaves within 486 fs. Once relaxed, atoms of the slab that have moved by over 1 Å: 2 F (the deepest began 1.5 Å above the host's top). The furthest move is 2.05 Å. Bonds between its remaining atoms that are broken: 1 Si–Si. New ones: none. Its own record lists a doubt.", "r²SCAN": 0.0}, {"member": "Cl", "note": "In r²SCAN: The Cl stays, and once relaxed lies 1.9 Å above the host's top, bonded to 1 Si (2.06 Å). Nothing leaves within 390 fs. Once relaxed, atoms of the slab that have moved by over 1 Å: 1 F (it began 1.5 Å above the host's top). The furthest move is 2.13 Å. Bonds between its remaining atoms that are broken: 1 Si–Si. New ones: none.", "r²SCAN": 0.0}]}, {"quantity": "the projectile's greatest depth beneath the host's highest atom, in Å", "methods_and_checks": ["Each value is from one trajectory of a neutral atom into a slab at rest, by Born–Oppenheimer dynamics in VASP in the functional that is named. It hasn't been checked against measurements."], "members": [{"member": "H", "note": "Its own record lists a doubt.", "r²SCAN": -0.67}, {"member": "F", "note": "Its own record lists a doubt.", "r²SCAN": -0.03}, {"member": "Cl", "r²SCAN": -0.6}]}, {"quantity": "the greatest kinetic energy of any of the slab's atoms, in eV", "methods_and_checks": ["Each value is from one trajectory of a neutral atom into a slab at rest, by Born–Oppenheimer dynamics in VASP in the functional that is named. It hasn't been checked against measurements."], "members": [{"member": "H", "note": "Its own record lists a doubt.", "r²SCAN": 0.45}, {"member": "F", "note": "Its own record lists a doubt.", "r²SCAN": 3.32}, {"member": "Cl", "r²SCAN": 3.07}]}, {"quantity": "the potential energy at the step with the greatest force on the projectile, in eV", "methods_and_checks": ["Single points in VASP on structures from one r²SCAN trajectory for each member, counted from the slab at rest and the projectile far away. All the methods share those structures, and what an impact leaves is partly chance, so their agreement doesn't make a jump between members a trend. No such energy has been checked against a measurement."], "members": [{"member": "H", "note": "Its own record lists a doubt.", "r²SCAN": 3.27, "r²SCAN+rVV10": 3.24, "PBEsol": 2.98, "RPBE": 3.26}, {"member": "F", "note": "Its own record lists a doubt.", "r²SCAN": 0.2, "r²SCAN+rVV10": 0.06, "PBEsol": -0.38, "RPBE": 0.74}, {"member": "Cl", "r²SCAN": 1.79, "r²SCAN+rVV10": 1.69, "PBEsol": 1.46, "RPBE": 1.99}], "agreement": {"margin": 0.2, "all methods": {"on_each_member's_sign": {"agree": 2, "disagree": 1}, "on_each_pair's_order": {"agree": 3, "disagree": 0}}, "r²SCAN+rVV10 against r²SCAN": {"on_each_member's_sign": {"agree": 2, "disagree": 0, "too_close_to_tell": 1}, "on_each_pair's_order": {"agree": 3, "disagree": 0}, "mean_difference": -0.09, "mean_absolute_difference_as_percent_of_the_mean_size": 5.1, "mean_absolute_difference_in_changes_between_members_as_percent_of_their_mean_size": 3.6}, "PBEsol against r²SCAN": {"on_each_member's_sign": {"agree": 2, "disagree": 0, "too_close_to_tell": 1}, "on_each_pair's_order": {"agree": 3, "disagree": 0}, "mean_difference": -0.4, "mean_absolute_difference_as_percent_of_the_mean_size": 22.8, "mean_absolute_difference_in_changes_between_members_as_percent_of_their_mean_size": 9.4}, "RPBE against r²SCAN": {"on_each_member's_sign": {"agree": 2, "disagree": 0, "too_close_to_tell": 1}, "on_each_pair's_order": {"agree": 3, "disagree": 0}, "mean_difference": 0.243, "mean_absolute_difference_as_percent_of_the_mean_size": 14.3, "mean_absolute_difference_in_changes_between_members_as_percent_of_their_mean_size": 17.9}}}, {"quantity": "the lasting energy of the relaxed slab and of all that left it, in eV", "methods_and_checks": ["Single points in VASP on structures from one r²SCAN trajectory for each member, counted from the slab at rest and the projectile far away. All the methods share those structures, and what an impact leaves is partly chance, so their agreement doesn't make a jump between members a trend. No such energy has been checked against a measurement. The periodic cells are small, which can change what leaves and the damage. Such cells were tested against much larger ones with Ar, on a learned potential. Where either cell lost an atom off its top, both lost as many in about 70%. The counts of broken bonds differed by 28% of their mean. Bonds are judged by distance."], "members": [{"member": "H", "note": "No bond is left broken or new. Its own record lists a doubt."}, {"member": "F", "note": "One k-point couples the damage to its periodic images, so each method's value includes +0.02 eV, by which a shifted 2×2 mesh changes r²SCAN's on the same structures. Its own record lists a doubt.", "r²SCAN": -3.86, "r²SCAN+rVV10": -3.96, "PBEsol": -4.03, "RPBE": -3.4}, {"member": "Cl", "note": "One k-point couples the damage to its periodic images, so each method's value includes +0.02 eV, by which a shifted 2×2 mesh changes r²SCAN's on the same structures.", "r²SCAN": -2.06, "r²SCAN+rVV10": -2.21, "PBEsol": -2.2, "RPBE": -1.6}], "agreement": {"margin": 0.3, "all methods": {"on_each_member's_sign": {"agree": 2, "disagree": 0}, "on_each_pair's_order": {"agree": 1, "disagree": 0}}, "r²SCAN+rVV10 against r²SCAN": {"on_each_member's_sign": {"agree": 2, "disagree": 0}, "on_each_pair's_order": {"agree": 1, "disagree": 0}, "mean_difference": -0.125, "mean_absolute_difference_as_percent_of_the_mean_size": 4.2, "mean_absolute_difference_in_changes_between_members_as_percent_of_their_mean_size": 2.8}, "PBEsol against r²SCAN": {"on_each_member's_sign": {"agree": 2, "disagree": 0}, "on_each_pair's_order": {"agree": 1, "disagree": 0}, "mean_difference": -0.155, "mean_absolute_difference_as_percent_of_the_mean_size": 5.2, "mean_absolute_difference_in_changes_between_members_as_percent_of_their_mean_size": 1.7}, "RPBE against r²SCAN": {"on_each_member's_sign": {"agree": 2, "disagree": 0}, "on_each_pair's_order": {"agree": 1, "disagree": 0}, "mean_difference": 0.46, "mean_absolute_difference_as_percent_of_the_mean_size": 15.5, "mean_absolute_difference_in_changes_between_members_as_percent_of_their_mean_size": 0.0}}}]}